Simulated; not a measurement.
{"formula": "SrY12Ni6", "space_group": "Im-3", "property": "plasma frequency and Fermi velocity", "method": {"name": "r²SCAN", "program": "The DFT code and BoltzTraP2 26.3.1", "known_error": "In our tests on 28 metals, its plasma frequencies missed the measured ones by 13% in the median and were mostly too high, most of all in the magnets Fe and FeSn, at 1.7 and 2.6 times the measured."}, "notes": ["BoltzTraP2 interpolated the bands from 176 irreducible k-points. The sums over the Fermi surface are at 300 K, without spin–orbit coupling. The plasma frequency is Drude's, unscreened. All electrons are taken to have one mean free path λ, which isn't calculated. Correlations that make electrons heavier are left out."], "structure": {"cell": {"a": 9.988}, "sites": [["Y", "24g", 0, 0.1874, 0.3182], ["Sr", "2a", 0, 0, 0], ["Ni", "12e", 0.1207, 0, 0.5]], "relaxed_in": "r²SCAN", "starting_structure": "a guess, made by putting other elements into a known structure and scaling its cell"}, "values": {"plasma_frequency_eV": 0.92, "rms_fermi_velocity_1e5_m_per_s": 1.56, "resistivity_times_mean_free_path_1e-16_ohm_m2": 93.7}, "ground_state": {"method": "r²SCAN", "program": "dft", "energy_above_hull_meV_per_atom": 76, "magnetic_order": "none"}, "notes_on_the_results": {"notes": ["On their own k-mesh, these sums have 0.35 states per eV and atom at the Fermi level."]}, "run_times": {"this_property": ["r²SCAN single point with band energies, 7 runs (19 atoms, 5×5×5 k-mesh): from 13 s (bands at 18 k-points) to 2.2 min (bands at 320 k-points) on 16 vCPUs, summing to 5.8 min.", "BoltzTraP2, band interpolation and Boltzmann transport, 4 runs (19 atoms): from 4 s (15 bands, 35 irreducible k-points) to 6 s (14 bands, 176 irreducible k-points) on 4 vCPUs (AMD EPYC), summing to 20 s.", "Together these used 95 vCPU-minutes."]}}